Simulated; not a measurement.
{"material": "amorphous Ge₁₇S₄₃.₂Se₃₉.₈", "family": "chalcogenide glasses", "design": {"Ge": 17, "As": 0, "Sb": 0, "Si": 0, "Ga": 0, "chalcogens": {"S": 52, "Se": 48}}, "nominal_atomic_percent": {"Ge": 17, "S": 43.16, "Se": 39.84}, "method": "One small cell of this glass, which a learned potential quenched from the melt. r²SCAN-D3 in the DFT code relaxed the atoms without spin, in a cell whose volume the potential had set, and HSE06 was run on the result. A gap lies between a cell's highest filled and lowest empty levels at Γ. The gap without tail states leaves about four orbitals per hundred atoms out of each band. The formation energy is from the elements' crystals, with no correction. The quench is many orders of magnitude faster than any real melt's, and the glass has no hydrogen or pores, so a deposited film may be denser or lighter. This composition may crystallise or unmix when it is really melted. In tests r²SCAN-D3 lowered the potential's resting cells by 20 to 75 meV/atom, so the potential's structures are approximate.", "check_against_measurements": "None of these values has been checked against measurements.", "atoms_in_the_cell": {"Ge": 14, "S": 35, "Se": 32}, "shows_crystalline_order": false, "formation_energy_ev_per_atom": -0.085, "r2scan_gap_ev": 1.572, "r2scan_gap_without_tail_states_ev": 2.022, "hse06_gap_ev": 2.255, "hse06_gap_without_tail_states_ev": 2.717, "relaxation": {"converged": true, "steps": 24, "energy_change_ev": -2.654, "largest_force_left_ev_per_angstrom": 0.064}, "structure_from_the_learned_potential": {"cubic_cell_side_angstrom": 13.573, "positions_angstrom": {"Ge": [[2.899, 2.444, 4.023], [8.628, 10.898, 12.771], [10.486, 12.91, 1.092], [8.701, 12.574, 8.109], [11.899, 5.786, 8.567], [6.08, 11.073, 8.269], [1.698, 4.623, 9.756], [9.429, 6.549, 6.932], [1.094, 1.066, 9.708], [12.134, 13.051, 9.092], [7.747, 0.579, 12.644], [3.091, 2.145, 7.252], [3.573, 13.209, 2.098], [0.884, 4.973, 2.393]], "S": [[3.185, 0.739, 8.981], [3.204, 9.404, 9.27], [8.897, 11.37, 1.369], [6.564, 13.249, 8.074], [11.436, 4.734, 12.882], [3.615, 5.621, 10.447], [9.751, 12.807, 6.136], [7.021, 12.177, 11.901], [10.874, 7.715, 8.108], [9.927, 0.821, 13.092], [12.646, 3.618, 2.226], [4.99, 4.312, 9.686], [10.544, 10.868, 11.569], [1.949, 4.452, 4.274], [13.143, 1.194, 8.056], [2.114, 1.057, 5.567], [2.488, 1.586, 2.013], [11.032, 0.382, 2.993], [4.931, 6.555, 4.783], [0.446, 11.103, 6.936], [2.985, 12.483, 0.047], [2.027, 5.065, 0.467], [9.095, 7.918, 11.3], [10.534, 5.335, 5.377], [4.837, 10.269, 6.562], [7.804, 8.8, 12.648], [1.683, 9.559, 10.609], [10.572, 7.965, 1.399], [12.168, 10.56, 3.971], [2.093, 8.12, 12.037], [9.925, 6.162, 2.096], [10.899, 8.848, 11.502], [5.121, 2.67, 4.349], [3.753, 10.598, 0.087], [12.463, 3.23, 0.237]], "Se": [[10.308, 4.238, 9.46], [12.032, 10.985, 7.911], [4.073, 4.492, 1.111], [1.218, 2.852, 11.243], [0.113, 12.824, 10.875], [0.075, 6.342, 10.033], [5.191, 11.643, 4.856], [7.086, 6.348, 4.405], [6.175, 1.525, 0.586], [4.158, 7.606, 2.992], [1.955, 9.295, 0.333], [7.518, 2.052, 10.774], [9.158, 1.404, 3.427], [12.553, 11.864, 0.524], [13.553, 11.72, 2.665], [5.206, 6.541, 1.178], [8.09, 13.357, 4.796], [3.022, 11.656, 3.804], [7.927, 8.01, 5.871], [9.951, 0.187, 9.729], [5.55, 3.126, 11.521], [5.923, 13.375, 2.235], [12.472, 4.951, 6.388], [12.755, 7.743, 0.958], [0.111, 7.128, 3.034], [1.812, 4.148, 7.464], [5.315, 2.721, 6.537], [9.466, 4.913, 0.302], [8.314, 10.246, 8.487], [4.832, 10.599, 10.251], [0.116, 9.613, 5.298], [8.337, 5.017, 8.397]]}}, "structure_relaxed_by_dft": {"cubic_cell_side_angstrom": 13.573, "positions_angstrom": {"Ge": [[3.035, 2.31, 3.785], [8.658, 11.026, 12.86], [10.553, 13.1, 1.156], [8.499, 12.388, 8.036], [11.91, 5.717, 8.578], [5.908, 10.816, 8.135], [1.743, 4.688, 9.742], [9.413, 6.779, 7.062], [0.81, 1.208, 9.606], [11.835, 13.301, 9.07], [7.757, 0.749, 12.76], [2.748, 2.112, 7.05], [3.657, 13.05, 1.938], [1.157, 4.911, 2.411]], "S": [[2.705, 0.543, 8.622], [2.818, 9.194, 9.341], [8.992, 11.527, 1.433], [6.355, 13.032, 8.003], [12.136, 4.213, 13.082], [3.8, 5.509, 10.218], [9.524, 12.296, 6.041], [7.108, 12.336, 11.95], [11.078, 7.743, 8.187], [9.967, 0.903, 13.064], [13.14, 3.309, 2.541], [4.772, 3.837, 9.503], [10.569, 10.984, 11.625], [2.816, 4.529, 3.85], [12.786, 1.493, 8.063], [1.664, 1.363, 5.263], [2.645, 1.479, 1.768], [10.953, 0.574, 3.102], [5.753, 6.273, 4.071], [0.299, 11.192, 7.164], [3.278, 12.341, 13.411], [1.888, 5.153, 0.276], [9.331, 8.107, 11.51], [10.273, 5.219, 5.679], [5.073, 10.158, 6.158], [7.978, 8.876, 12.897], [1.469, 9.904, 10.674], [10.555, 7.448, 1.919], [12.415, 11.017, 3.955], [1.437, 8.431, 12.16], [10.136, 5.453, 2.02], [11.054, 9.011, 12.085], [5.101, 1.788, 4.499], [3.864, 10.392, 0.09], [12.859, 2.652, 0.609]], "Se": [[10.109, 4.309, 9.386], [11.876, 11.104, 8.154], [4.053, 4.819, 0.47], [1.333, 2.873, 11.181], [13.3, 13.192, 10.95], [0.115, 6.374, 10.02], [4.68, 12.218, 5.281], [7.835, 6.96, 4.01], [6.307, 1.495, 0.879], [4.579, 7.654, 2.818], [1.917, 9.426, 0.499], [7.425, 2.646, 11.37], [9.026, 1.4, 3.745], [12.601, 11.975, 0.605], [0.083, 12.411, 2.641], [5.031, 6.926, 0.627], [7.996, 13.062, 4.646], [2.867, 11.728, 3.779], [8.092, 8.356, 5.912], [9.592, 0.26, 9.558], [5.044, 2.33, 11.07], [6.006, 13.171, 2.211], [12.39, 4.926, 6.384], [12.704, 7.658, 1.408], [0.306, 6.95, 3.307], [1.654, 4.193, 7.455], [4.944, 2.831, 6.457], [9.999, 4.597, 13.566], [8.111, 10.131, 8.738], [4.877, 9.77, 10.002], [0.045, 9.923, 5.386], [8.248, 5.65, 8.808]]}}, "run_times": ["a learned potential's quench at 0.5 K/ps in LAMMPS, 4 melts to a run, 4 runs (399 to 401 atoms): 5,417 to 5,531 s each on 4 vCPUs (AMD EPYC).", "a learned potential's quench of 6 small cells in LAMMPS (81 atoms): 230 s on 4 vCPUs (AMD EPYC).", "r²SCAN-D3 relaxation, 6 runs (79 to 81 atoms): 160 to 643 s each on 16 vCPUs (AMD EPYC, Intel Xeon).", "r²SCAN-D3 single point, 6 runs (79 to 81 atoms): 9 to 18 s each on 16 vCPUs (AMD EPYC, Intel Xeon).", "HSE06 single point, 6 runs (79 to 81 atoms): 24 to 82 s each on 16 vCPUs (AMD EPYC, Intel Xeon)."]}